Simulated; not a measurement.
{"subject": "Segregation of Nb to the Σ5 (210)[001] symmetric tilt boundary of Mo (bcc)", "series": ["Guests at the Σ5 (210)[001] symmetric tilt boundary of Mo (bcc), in which the guest changes", "Nb at the grain boundaries of Mo (bcc), in which the boundary changes", "Nb at the Σ5 (210)[001] symmetric tilt boundary of bcc metals, in which the host changes"], "method": "Plane-wave PAW r²SCAN, at a cutoff of 450 eV, with no spin–orbit coupling, zero-point energy or entropy. The periodic cell has 146 sites and one guest for every 0.89 nm² of the boundary, 7.0 Å from its images. Its size is fixed, and its second boundary, whose atoms are held, is 13.1 Å away. The learned potential PET-MAD proposed forms at the boundary from 38 starts. r²SCAN relaxed 7 of those forms, mostly the likeliest to be lowest. The perfect crystal, in a cell of 128 sites, was searched likewise. The starts had the guest both on sites and in holes, and an atom that it replaces goes to the perfect crystal. A guest beside a vacancy wasn't tried, and a large one may lie lower there. Relaxations ran to 0.015 eV/Å, looser than the program's default, on 4 k-points with a Gaussian smearing of 0.25 eV. Each energy is a single point on 24 k-points, at a smearing of 0.15 eV, with a search for lower electronic states, extrapolated to no smearing. In those the program solves a few k-points and interpolates to the rest, which isn't its default, and the search's trials take a coarser mesh. The other cells' meshes are about as dense. The other methods are such single points on r²SCAN's lowest structures, scaled to their own volume of Mo: PBEsol (300 eV, lengths × 0.9932) and RPBE (300 eV, lengths × 1.008). Neighbours are an element's atoms up to 1.25 times as far as its nearest. A segregation energy is a form's energy less that of the guest's lowest form in the perfect crystal, so a negative one means that the boundary binds it. Whether the guest would dissolve or precipitate isn't tested.", "known_errors": "In our tests on 14 cases in metals, twice the area moved the lowest segregation energy by 0.04 eV on average (6% of the mean size, and at most 0.20 eV), and the change in the work of separation by 0.05 eV on average (5% of the mean size, and at most 0.39 eV). Harder searches on other potentials found a form over 0.05 eV lower, in the bulk or at the boundary, in none of 40 random cases, and on the faces in 1 of 40.", "lab_check": "This sort missed its lab check, of segregation energies in metals. Differences between guests' enthalpies in one metal were off by 0.43 eV, or 139% of their measured size. The median of three of our higher-energy boundaries stood for a polycrystal. Ours is the lowest site's energy at 0 K, while a measurement is made hot, and averages over many sites.", "clean_boundary": {"method": "r²SCAN", "crystal": "bcc", "sigma": 5, "disorientation_deg": 36.87, "energy_J_m2": 2.16, "excess_volume_A": 0.24, "work_of_separation_J_m2": 4.6, "roomiest_hole_radius_A": 2.07, "roomiest_hole_radius_in_the_bulk_A": 1.76, "repeat_in_coincidence_cells": 4, "found_by": "A search of 8,089 trials on interatomic potentials, ranked by the learned PET-MAD, varied the grains' slide, the boundary's number of atoms and its repeat, at the crystal's composition. r²SCAN relaxed the lowest candidates, and this is the lowest of those that ended soundly, or the simplest that ties with it. Another form lies within 3% of its energy."}, "in_the_perfect_crystal": [{"form": "in place of Mo", "r²SCAN": {"site_without_the_guest": {"neighbours": "14 Mo at a mean 2.91 Å", "Voronoi_volume_A3": 15.6}, "guest_to_neighbours_A": {"Mo": [2.75, 2.75, 2.75, 2.75, 2.75, 2.75, 2.75, 2.75, 3.16, 3.16, 3.16, 3.16, 3.16, 3.16]}, "guest_Voronoi_volume_A3": 15.9, "largest_move_of_the_host_A": 0.02, "guest_Bader_charge_e": 0.69}}], "at_the_boundary": [{"form": "in place of Mo, 1.4 Å from the plane (the roomiest site)", "such_places_per_nm2": 2.25, "r²SCAN": {"site_without_the_guest": {"neighbours": "15 Mo at a mean 3.06 Å", "Voronoi_volume_A3": 18.1}, "guest_to_neighbours_A": {"Mo": [2.75, 2.8, 2.82, 2.83, 2.91, 2.96, 3.06, 3.11, 3.16, 3.22, 3.27, 3.28, 3.3, 3.3, 3.36]}, "guest_Voronoi_volume_A3": 18.5, "largest_move_of_the_host_A": 0.05, "guest_Bader_charge_e": 0.75, "segregation_energy_eV": -0.23}}, {"form": "in place of Mo, 1.4 Å from the plane", "such_places_per_nm2": 2.25, "r²SCAN": {"site_without_the_guest": {"neighbours": "14 Mo at a mean 3.03 Å", "Voronoi_volume_A3": 17.8}, "guest_to_neighbours_A": {"Mo": [2.75, 2.8, 2.82, 2.83, 2.9, 2.95, 3.06, 3.11, 3.15, 3.22, 3.27, 3.28, 3.3, 3.3, 3.36]}, "guest_Voronoi_volume_A3": 18.5, "largest_move_of_the_host_A": 0.4, "guest_Bader_charge_e": 0.75, "segregation_energy_eV": -0.22}}, {"form": "in place of Mo, 1.5 Å from the plane", "such_places_per_nm2": 2.25, "r²SCAN": {"site_without_the_guest": {"neighbours": "14 Mo at a mean 3.02 Å", "Voronoi_volume_A3": 17.6}, "guest_to_neighbours_A": {"Mo": [2.75, 2.75, 2.75, 2.82, 2.82, 2.89, 2.95, 3.16, 3.21, 3.24, 3.3, 3.3, 3.31, 3.32]}, "guest_Voronoi_volume_A3": 18.1, "largest_move_of_the_host_A": 0.11, "guest_Bader_charge_e": 0.76, "segregation_energy_eV": -0.2}}, {"form": "in place of Mo, 1.5 Å from the plane", "such_places_per_nm2": 2.25, "r²SCAN": {"site_without_the_guest": {"neighbours": "14 Mo at a mean 3.01 Å", "Voronoi_volume_A3": 17.5}, "guest_to_neighbours_A": {"Mo": [2.74, 2.74, 2.76, 2.79, 2.82, 2.89, 2.92, 3.18, 3.21, 3.26, 3.27, 3.29, 3.3, 3.33]}, "guest_Voronoi_volume_A3": 18.0, "largest_move_of_the_host_A": 0.08, "guest_Bader_charge_e": 0.77, "segregation_energy_eV": -0.2}}, {"form": "in place of Mo, 2.4 Å from the plane", "such_places_per_nm2": 2.25, "r²SCAN": {"site_without_the_guest": {"neighbours": "13 Mo at a mean 2.88 Å", "Voronoi_volume_A3": 15.8}, "guest_to_neighbours_A": {"Mo": [2.63, 2.74, 2.74, 2.78, 2.78, 2.78, 2.81, 3.02, 3.14, 3.18, 3.2, 3.2]}, "guest_Voronoi_volume_A3": 16.9, "largest_move_of_the_host_A": 0.45, "guest_Bader_charge_e": 0.64, "segregation_energy_eV": 0.1}}, {"form": "in place of Mo, 2.5 Å from the plane (the tightest site)", "such_places_per_nm2": 2.25, "r²SCAN": {"site_without_the_guest": {"neighbours": "13 Mo at a mean 2.85 Å", "Voronoi_volume_A3": 15.2}, "guest_to_neighbours_A": {"Mo": [2.63, 2.73, 2.75, 2.78, 2.78, 2.79, 2.8, 3.01, 3.14, 3.18, 3.19, 3.22]}, "guest_Voronoi_volume_A3": 16.9, "largest_move_of_the_host_A": 1.38, "guest_Bader_charge_e": 0.65, "segregation_energy_eV": 0.15}}, {"form": "in place of Mo, on the plane", "such_places_per_nm2": 2.25, "r²SCAN": {"site_without_the_guest": {"neighbours": "9 Mo at a mean 2.75 Å", "Voronoi_volume_A3": 16.4}, "guest_to_neighbours_A": {"Mo": [2.56, 2.6, 2.62, 2.66, 2.76, 2.86, 2.9, 3.05, 3.06]}, "guest_Voronoi_volume_A3": 17.0, "largest_move_of_the_host_A": 0.1, "guest_Bader_charge_e": 0.61, "segregation_energy_eV": 0.17}}], "lowest_form": {"segregation_energy_eV": {"r²SCAN": -0.23, "PBEsol": -0.2, "RPBE": -0.2}, "agreement": "The methods agree on the sign. In r²SCAN, PBEsol and RPBE the boundary binds the guest. They span 0.03 eV, or 13% of the largest."}, "cohesion": {"method": "The cell is parted at the weakest cut that was found for the clean boundary (others may be as weak) by 13 Å of vacuum, with a dipole correction, and relaxed. The change in the work of separation is the guest's energy on the faces less that in its lowest form at the boundary (Rice and Wang's measure), so a positive one strengthens it and a negative one embrittles it. This is ideal brittle parting, with no plasticity, and it matters only as far as the guest gathers there. r²SCAN relaxed 8 of the potential's forms on the faces. Some places that would also draw an added Mo atom out of the perfect crystal aren't counted for an added guest.", "lab_check": "This sort passed its lab check, of the sign of a guest's effect on cohesion in metals. Most of those measurements are loose, and the size of the change is unchecked.", "with_the_guest_in_its_lowest_form_on_or_just_under_either_face": {"form": "in place of Mo, 0.4 Å beneath the outermost plane of a face, though open to the vacuum", "r²SCAN": {"site_without_the_guest": {"neighbours": "10 Mo at a mean 2.83 Å"}, "guest_to_neighbours_A": {"Mo": [2.66, 2.66, 2.74, 2.74, 2.78, 2.78, 3.1, 3.12, 3.12, 3.18]}, "largest_move_of_the_host_A": 0.07, "guest_Bader_charge_e": 0.58, "change_in_work_function_eV": -0.01, "segregation_energy_eV": -0.23}, "change_in_work_of_separation_eV_per_guest": {"r²SCAN": 0.0, "PBEsol": -0.02, "RPBE": 0.01}, "at_this_coverage": {"r²SCAN": {"J_m2": 0.0, "percent_of_the_clean_work": 0.0}}, "agreement": "In r²SCAN, PBEsol and RPBE the value is within 0.05 eV of zero."}, "with_the_guest_left_where_that_cut_finds_it": {"form": "in place of Mo, 1.1 Å beneath the outermost plane of a face, though open to the vacuum", "r²SCAN": {"site_without_the_guest": {"neighbours": "10 Mo at a mean 2.86 Å"}, "guest_to_neighbours_A": {"Mo": [2.75, 2.75, 2.76, 2.76, 2.79, 2.79, 3.14, 3.14, 3.18, 3.21]}, "largest_move_of_the_host_A": 0.04, "guest_Bader_charge_e": 0.52, "change_in_work_function_eV": -0.02, "segregation_energy_eV": -0.18}, "change_in_work_of_separation_eV_per_guest": {"r²SCAN": 0.06, "PBEsol": 0.04, "RPBE": 0.07}, "at_this_coverage": {"r²SCAN": {"J_m2": 0.01, "percent_of_the_clean_work": 0.2}}, "agreement": "In r²SCAN and RPBE it raises the work of this parting, which isn't the easiest. In PBEsol the value is within 0.05 eV of zero. They span 0.03 eV, or 43% of the largest."}}, "structure": {"about": "The lowest form at the boundary, relaxed in r²SCAN, in Å, from the guest outwards. The boundary is normal to z.", "cell": [[12.603, 0.0, 0.0], [0.0, 7.045, 0.0], [0.0, 0.0, 26.192]], "atoms": "Nb 0.00 0.00 0.00; Mo -1.59 -2.03 -0.93; Mo 1.66 -2.02 -1.01; Mo 1.64 2.27 0.33; Mo -1.59 2.31 0.36; Mo -1.56 0.79 -2.32; Mo 1.60 0.79 -2.35; Mo 1.15 -2.40 1.51; Mo -3.11 0.05 -0.08; Mo 3.15 0.07 -0.12; Mo -1.43 -2.37 1.65; Mo 1.59 0.08 2.85; Mo -0.02 2.22 2.41; Mo -1.62 0.11 2.87; Mo 0.02 -1.29 -3.04; Mo 0.03 2.92 -1.67; Mo -0.02 -1.98 3.85; Mo 3.64 -2.36 1.24; Mo 3.12 2.26 2.40; Mo -3.14 2.27 2.40; Mo -3.12 -1.29 -3.07; Mo 3.17 -1.29 -3.09; Mo -3.15 2.92 -1.69; Mo 3.19 2.92 -1.71; Mo 0.02 1.52 -4.46; Mo -3.92 -2.27 1.35; Mo -0.02 0.79 5.11; Mo 3.09 -2.00 3.74; Mo -4.73 -1.99 -1.10; Mo 4.76 2.22 0.31; Mo 4.75 -1.98 -1.12; Mo -4.75 2.27 0.32; Mo -1.55 -3.42 -3.75; Mo -4.71 0.79 -2.37; Mo -3.15 -1.99 3.81; Mo 1.60 -3.43 -3.78; Mo 4.75 0.79 -2.39; Mo -1.55 -0.60 -5.16; Mo 1.60 -0.60 -5.18; Mo 4.74 0.01 2.77; Mo 1.53 2.92 4.44; Mo -4.78 0.05 2.79; Mo -1.58 2.92 4.45; Mo -3.13 1.51 -4.47; Mo 3.17 1.51 -4.49; Mo 3.13 0.79 5.06; Mo -3.17 0.80 5.09; Mo 1.56 -1.29 5.81; Mo -1.60 -1.29 5.83; Mo -6.26 0.11 -0.15; Mo 0.02 -2.70 -5.88; Mo 6.20 -2.36 1.07; Mo -4.70 -3.43 -3.82; Mo 4.75 -3.43 -3.84; Mo -4.70 -0.60 -5.21; Mo 4.70 2.92 4.39; Mo -1.55 2.24 -6.54; Mo 4.75 -0.60 -5.23; Mo -4.73 2.92 4.41; Mo 1.60 2.23 -6.57; Mo -6.30 2.31 2.37; Mo -6.28 -1.29 -3.11; Mo -6.29 2.92 -1.74; Mo -3.13 -2.70 -5.89; Mo 3.17 -2.71 -5.91; Mo 0.02 0.10 -7.27; Mo -0.02 -3.43 6.56; Mo 1.55 1.51 7.21; Mo 6.29 -2.02 3.64; Mo -1.60 1.51 7.23; Mo 4.71 -1.29 5.77; Mo -4.75 -1.29 5.78; Mo -6.28 1.51 -4.51; Mo -3.13 0.10 -7.29; Mo -0.02 -0.60 7.95; Mo 3.18 0.09 -7.31; Mo 3.13 -3.43 6.50; Mo -3.17 -3.43 6.53; Mo 6.28 0.78 5.02; Mo -1.55 -1.99 -8.00; Mo -4.70 2.23 -6.60; Mo 1.60 -1.99 -8.01; Mo 4.75 2.23 -6.63; Mo 3.13 -0.60 7.90; Mo -3.17 -0.60 7.92; Mo 4.71 1.51 7.17; Mo -4.75 1.52 7.19; Mo -6.28 -2.71 -5.93; Mo 0.01 2.93 -8.65; Mo 1.56 -2.71 8.63; Mo -1.59 -2.71 8.65; Mo -1.55 0.79 -9.25; Mo 1.58 0.80 -9.29; Mo -4.70 -1.98 -8.04; Mo 4.75 -1.98 -8.08; Mo -0.02 2.23 9.35; Mo 6.28 -3.43 6.47; Mo -6.28 0.10 -7.34; Mo -3.11 2.94 -8.67; Mo 3.16 2.93 -8.70; Mo 3.13 2.23 9.29; Mo 6.28 -0.60 7.87; Mo -3.17 2.23 9.32; Mo 1.55 0.09 10.03; Mo 4.71 -2.70 8.59; Mo -1.59 0.10 10.05; Mo -4.74 -2.70 8.61; Mo 0.04 -1.30 -10.23; Mo -4.65 0.81 -9.37; Mo 4.74 0.82 -9.46; Mo -3.16 -1.27 -10.26; Mo 3.20 -1.24 -10.30; Mo -0.02 -1.98 10.79; Mo 4.71 0.10 9.99; Mo -4.74 0.10 10.01; Mo -6.27 2.93 -8.71; Mo -1.55 -3.42 -10.69; Mo 1.56 -3.46 -10.70; Mo 3.13 -1.99 10.73; Mo -3.17 -1.98 10.76; Mo 6.28 2.24 9.26; Mo -0.12 1.17 -11.45; Mo 1.58 2.93 11.41; Mo -1.60 2.93 11.43; Mo -2.68 1.17 -11.61; Mo 2.37 1.08 -11.74; Mo 6.30 -1.20 -10.33; Mo -4.68 -3.46 -10.70; Mo -0.01 0.82 12.18; Mo 4.73 -3.49 -10.72; Mo 3.15 0.80 12.00; Mo -3.22 0.81 12.08; Mo 6.29 -1.99 10.71; Mo 4.72 2.93 11.37; Mo -4.76 2.94 11.39; Mo -5.18 1.17 -11.87; Mo 4.85 1.17 -12.03; Mo 1.53 -1.24 13.02; Mo -1.57 -1.20 13.05; Mo 0.01 -3.49 -12.75; Mo 6.28 0.79 11.97; Mo -3.19 -3.46 -12.77; Mo 3.17 -3.46 -12.78; Mo 4.69 -1.30 12.95; Mo -4.71 -1.27 12.98; Mo 6.28 -3.42 -12.78"}, "run_times": ["relaxations with the learned potential PET-MAD, which propose the guest's sites, 3 runs (128 to 146 atoms): 115 to 198 s each on 16 vCPUs (AMD EPYC).", "r²SCAN relaxation, 14 runs (128 to 146 atoms): 177 to 1,863 s each on 8 vCPUs (AMD EPYC, Intel Xeon).", "r²SCAN single point, with a search for lower electronic states, in the DFT code, 2 runs (128 atoms): 340 to 589 s each on 16 vCPUs (AMD EPYC).", "PBEsol stresses of the perfect crystal, for its lattice, in the DFT code (1 atoms): 5 s on 16 vCPUs (AMD EPYC).", "PBEsol single point, with a search for lower electronic states, in the DFT code, 6 runs (128 to 146 atoms): 21 to 37 s each on one H200.", "PBEsol single point, with a search for lower electronic states, in the DFT code (128 atoms): 144 s on 16 vCPUs (AMD EPYC).", "RPBE stresses of the perfect crystal, for its lattice, in the DFT code (1 atoms): 4 s on 16 vCPUs (AMD EPYC).", "RPBE single point, with a search for lower electronic states, in the DFT code, 6 runs (128 to 146 atoms): 25 to 36 s each on one H200.", "RPBE single point, with a search for lower electronic states, in the DFT code (128 atoms): 100 s on 16 vCPUs (AMD EPYC).", "r²SCAN single point, with a search for lower electronic states, in the DFT code, 11 runs (146 atoms): 43 to 85 s each on one H200.", "r²SCAN relaxation, 10 runs (146 to 147 atoms): 12 to 19 s each on one H200.", "r²SCAN single point, with a search for lower electronic states, in the DFT code (146 atoms): 79 s on one H100."]}